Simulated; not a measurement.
{"formula": "Hf8Pd3Ag", "space_group": "P4/mmm", "property": "plasma frequency and Fermi velocity", "method": {"name": "r²SCAN", "program": "The DFT code and BoltzTraP2 26.3.1", "known_error": "In our tests on 28 metals, its plasma frequencies missed the measured ones by 13% in the median and were mostly too high, most of all in the magnets Fe and FeSn, at 1.7 and 2.6 times the measured."}, "notes": ["BoltzTraP2 interpolated the bands from 600 irreducible k-points. The sums over the Fermi surface are at 300 K, without spin–orbit coupling. The plasma frequency is Drude's, unscreened. All electrons are taken to have one mean free path λ, which isn't calculated. Correlations that make electrons heavier are left out."], "structure": {"cell": {"a": 3.255, "c": 22.181}, "sites": [["Hf", "2g", 0, 0, 0.1678], ["Hf", "2g", 0, 0, 0.323], ["Hf", "2h", 0.5, 0.5, 0.0777], ["Hf", "2h", 0.5, 0.5, 0.4134], ["Pd", "1a", 0, 0, 0], ["Pd", "2h", 0.5, 0.5, 0.2459], ["Ag", "1b", 0, 0, 0.5]], "relaxed_in": "r²SCAN", "starting_structure": "a guess, made by putting other elements into another crystal's structure, and relaxing or resizing it with learned potentials"}, "values": {"plasma_frequency_eV": 3.86, "rms_fermi_velocity_1e5_m_per_s": 4.54, "resistivity_times_mean_free_path_1e-16_ohm_m2": 16.4, "lowest_plasma_frequency_eV": 2.71, "highest_plasma_frequency_eV": 4.33, "resistivity_times_mean_free_path_along_best_axis_1e-16_ohm_m2": 12.9, "resistivity_times_mean_free_path_along_worst_axis_1e-16_ohm_m2": 36.1}, "ground_state": {"method": "r²SCAN", "program": "dft", "energy_above_hull_meV_per_atom": 2, "magnetic_order": "none"}, "notes_on_the_results": {"notes": ["The plasma frequency is 4.33 eV in the ab plane and 2.71 along c, with a root mean square of 3.86. On their own k-mesh, these sums have 0.54 states per eV and atom at the Fermi level.", "The resistivity times λ is 12.9 × 10⁻¹⁶ Ω m² in the ab plane and 36.1 along c, with a harmonic mean of 16.4."]}, "run_times": {"this_property": ["r²SCAN single point with band energies (12 atoms, 196 k-points, bands at 56 k-points): 26 s on 4 vCPUs (AMD EPYC).", "r²SCAN single point with band energies, 6 runs (12 atoms, 196 k-points): from 16 s (bands at 108 k-points) to 52 s (bands at 600 k-points) on 16 vCPUs, summing to 3.6 min.", "BoltzTraP2, band interpolation and Boltzmann transport, 4 runs (12 atoms, 8 bands): from 4 s (56 irreducible k-points) to 7 s (600 irreducible k-points) on 4 vCPUs (AMD EPYC), summing to 19 s.", "Together these used 61 vCPU-minutes."]}}